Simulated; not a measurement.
{"property": "nucleation of a metal on a surface: a small cluster, flat against heaped", "metal": "Zn", "atoms": 4, "substrate": "a free monolayer of MoS₂, with one top S in 16 missing", "series": ["Zn clusters on a free monolayer of MoS₂, with one top S in 16 missing, by the number of atoms", "Clusters of 4 atoms on a free monolayer of MoS₂, with one top S in 16 missing, by the metal", "Clusters of 4 Zn atoms, by the substrate"], "slab": "The sheet has the bulk crystal's lattice, and one atom is held so that it can't drift. Its cell has 47 atoms.", "method": "Plane-wave PAW DFT, with a dipole correction, a 2×2 k-mesh and 0.03 eV of Gaussian smearing, from which the energies are extrapolated to none. r²SCAN+rVV10 (cutoff 450 eV) chose the structures. PBEsol (420 eV) and rev-vdW-DF2 (420 eV) relaxed those again wherever they give a value, with no wider search. All are on r²SCAN+rVV10's lattice. HSE06+D3(BJ) (420 eV) gives single points on r²SCAN+rVV10's structures. In the DFT code each final energy had a search for lower electronic states with collinear spins, which doesn't try every magnetic order. There is no spin–orbit, zero-point or thermal term, and no vibrations were calculated. The free atom is in each method's lowest state, which needn't be the real atom's.", "search": "The learned potentials PET-MAD-S v1.6.0 and PET-OMat-S v1.0.0 (with D3) and a third one relaxed 450 random, grown and altered starts, and any that split or came within 4.3 Å of its periodic image was dropped. r²SCAN+rVV10 at 450 eV on a 1×1 k-mesh shifted off Γ began to relax 19 of their low structures, and went on with 6, of which 3 had the full settings. A potential also chose some of the relaxations' steps, but every structure here ends on DFT's own forces (at most 0.06 eV/Å, or 0.08 in the other relaxed methods).", "definitions": "A cluster is heaped if an atom sits on top of others, or stands over 1.2 Å above one and clearly further from the slab, so an upright one counts. Any other is called flat, and can be tilted, puckered or even three-dimensional. Either may be a saddle. One under which a bond of the slab has parted counts apart, as reacted. Reactions, alloying and defects weren't searched for. But for their difference, the energies are of the lower of flat and heaped, and a positive binding is a gain.", "known_errors": "This method missed our own marks against measurements. In r²SCAN+rVV10, dimers' binding on metals had a median error of 47% (0.09 eV; always guessing the measured median gives 34%), too strong in 6 of 14, with the right sign in 10 of 11 changes over 0.1 eV. Lone atoms' binding, nearly all on metals, had a median error of 26% (0.53 eV; always guessing the measured median gives 15%), too strong in 21 of 26, with the right sign in 48 of 62 changes over 0.1 eV. Whether the flat cluster of six is the lower gave the observed wetting in 50 of 59 pairs, and wrongly said 'wets' in 9 and 'does not wet' in 0, while guessing that metals alone are wetted gets 50. No nitride, silica or passivated face was among these. A search of twice the effort from another seed, on 25 random pairs of this sort, ended over 0.1 eV lower for 8 of 129 structures and as much higher for 1 (by at most 1.2 eV, or 11% of that one's binding against free atoms). It found 6 forms that the first hadn't, and missed 3. With a denser mesh (and a metal one layer thicker) or a wider sheet, the binding per atom of 12 clusters of four against free atoms moved by at most 0.09 eV (2%). Heaped less flat moved by at most 0.11 eV (10% of its mean size), but for one case whose new search missed the lowest heap, by 2.0 eV.", "doubts": ["The lone adatom sits in the cell's one vacancy, so a binding against lone adatoms or smaller clusters sets one cluster on one vacancy against parts that each have their own. It's far weaker than the binding of an atom that arrives over the perfect sheet, and a negative value doesn't mean that the atoms repel."], "note": "Its flat form's atoms differ in height by 1.8 Å, so that form isn't a level layer.", "energies_eV": {"heaped less flat, for the whole cluster (positive if flat is lower)": {"r²SCAN+rVV10": -0.28, "PBEsol": -0.12, "HSE06+D3(BJ)": -0.18}, "binding per atom, against lone adatoms": {"r²SCAN+rVV10": -0.14, "PBEsol": -0.13, "rev-vdW-DF2": 0.05, "HSE06+D3(BJ)": -0.48}, "binding of the last atom, against a lone adatom": {"r²SCAN+rVV10": -0.34, "PBEsol": -0.34, "rev-vdW-DF2": -0.08}, "energy per atom over the bulk metal": {"r²SCAN+rVV10": 0.73, "PBEsol": 0.75, "rev-vdW-DF2": 0.52}, "binding per atom, against free atoms": {"r²SCAN+rVV10": 0.95, "PBEsol": 0.84, "rev-vdW-DF2": 0.58, "HSE06+D3(BJ)": 1.04}, "binding against two clusters, of 2 and 2 atoms": {"r²SCAN+rVV10": -0.53, "PBEsol": -0.51, "rev-vdW-DF2": -0.33, "HSE06+D3(BJ)": -1.01}}, "agreement_on_the_sign": {"heaped less flat, for the whole cluster (positive if flat is lower)": "all 3 methods agree", "binding per atom, against lone adatoms": "the methods disagree"}, "changes_of_form": ["In rev-vdW-DF2 the flat cluster became heaped."], "structures_in_r²SCAN+rVV10": {"surface_cell_ang": [[12.69, 0.0], [-6.35, 10.99]], "flat": {"shape": "planar", "raised_atoms": 0, "distances_between_neighbours_ang": [2.43, 2.47, 2.52], "each_atom's_nearest_in_the_slab_ang": ["Mo 2.77, Mo 2.77, Mo 2.78, S 3.15, S 3.16, S 3.16", "S 2.89, S 2.89", "S 2.83, S 2.83", "S 2.61"], "heights_over_the_clean_slab's_highest_atom_but_H_ang": [0.46, 2.18, 2.15, 2.24], "largest_move_of_a_slab_atom_but_H_ang": 0.11, "bader_charge_e": 0.84, "atoms'_Hirshfeld_moments_muB": [0.1, 0.0, 0.1, 0.0], "moment_of_the_cell_muB": 2.0, "highest_filled_and_lowest_empty_level_on_the_mesh_from_the_vacuum_eV": [-4.69, -4.04], "binding_within_the_cluster_lifted_off_and_frozen_eV": 0.32, "binding_of_that_frozen_cluster_to_the_slab_eV": 3.21, "distance_to_its_periodic_image_ang": 8.0, "atoms_from_its_middle_ang": ["Zn -0.87 -0.51 -1.30", "Zn 0.62 0.35 0.42", "Zn -2.49 -1.44 0.39", "Zn 2.74 1.60 0.48"], "nearest_slab_atoms_ang": ["S 3.86 2.22 -1.79", "Mo -0.90 -2.36 -3.36", "Mo -2.49 0.39 -3.35", "Mo 0.72 0.41 -3.39", "S -4.06 -0.52 -1.78", "S -2.47 -3.26 -1.78", "S 2.25 -0.52 -1.79", "S 0.68 2.20 -1.79", "S 0.67 -3.22 -1.76", "S -2.45 2.18 -1.76"]}, "heaped": {"shape": "planar", "raised_atoms": 2, "distances_between_neighbours_ang": [2.35, 2.41, 2.43], "each_atom's_nearest_in_the_slab_ang": ["S 3.09, S 3.19", "Mo 2.70, Mo 2.73, Mo 2.90, S 2.94, S 2.99", "S 2.50, S 2.82", "S 3.17, S 3.60"], "heights_over_the_clean_slab's_highest_atom_but_H_ang": [2.27, 0.42, 2.08, 2.9], "largest_move_of_a_slab_atom_but_H_ang": 0.09, "bader_charge_e": 0.84, "atoms'_Hirshfeld_moments_muB": [0.0, 0.2, 0.0, 0.0], "moment_of_the_cell_muB": 2.0, "highest_filled_and_lowest_empty_level_on_the_mesh_from_the_vacuum_eV": [-4.63, -3.95], "binding_within_the_cluster_lifted_off_and_frozen_eV": -0.09, "binding_of_that_frozen_cluster_to_the_slab_eV": 3.9, "distance_to_its_periodic_image_ang": 7.2, "atoms_from_its_middle_ang": ["Zn -1.40 -0.02 0.35", "Zn -2.63 -0.81 -1.50", "Zn 3.16 0.34 0.17", "Zn 0.87 0.50 0.98"], "nearest_slab_atoms_ang": ["S 3.96 -0.73 -1.95", "Mo -4.02 0.18 -3.59", "Mo -2.43 -2.57 -3.57", "S 2.34 2.03 -1.93", "Mo -0.83 0.19 -3.55", "S -5.53 -0.74 -1.96", "S -3.99 -3.43 -1.96", "S -0.86 1.98 -1.94", "S -3.98 1.96 -1.97", "S 0.71 -0.74 -1.94", "S -0.87 -3.43 -1.96"]}}, "states_in_HSE06+D3(BJ)": {"flat": {"moment_of_the_cell_muB": 2.0, "highest_filled_and_lowest_empty_level_on_the_mesh_from_the_vacuum_eV": [-4.77, -3.69]}, "heaped": {"moment_of_the_cell_muB": 2.0, "highest_filled_and_lowest_empty_level_on_the_mesh_from_the_vacuum_eV": [-4.8, -3.62]}, "clean slab": {"band_edges_from_the_vacuum_on_a_3x3_mesh_through_Gamma_eV": [-6.25, -4.62]}, "D3's_part_of_heaped_less_flat_which_can_jump_with_coordination_eV": 0.09}, "lone_adatom": {"binding_against_the_free_atom_eV": {"r²SCAN+rVV10": 1.09, "PBEsol": 0.97, "rev-vdW-DF2": 0.53, "HSE06+D3(BJ)": 1.51}, "in_r²SCAN+rVV10": {"each_atom's_nearest_in_the_slab_ang": ["Mo 2.62, Mo 2.62, Mo 2.62"], "heights_over_the_clean_slab's_highest_atom_but_H_ang": [0.21], "largest_move_of_a_slab_atom_but_H_ang": 0.14, "bader_charge_e": 0.35, "atoms'_Hirshfeld_moments_muB": [0.2], "moment_of_the_cell_muB": 2.0, "highest_filled_and_lowest_empty_level_on_the_mesh_from_the_vacuum_eV": [-5.37, -4.62]}}, "free_atom's_unpaired_electrons": {"r²SCAN+rVV10": 0.0, "PBEsol": 0.0, "rev-vdW-DF2": 0.0, "HSE06+D3(BJ)": 0.0}, "bulk_metal_cohesive_energy_eV": {"r²SCAN+rVV10": 1.69, "PBEsol": 1.58, "rev-vdW-DF2": 1.1}, "clean_slab_in_r²SCAN+rVV10": {"band_edges_from_the_vacuum_on_a_3x3_mesh_through_Gamma_eV": [-6.02, -4.85]}, "other_runs": "Those of the lone adatom, the clean slab and the other references are in this pair's record of two atoms, and each smaller cluster's in its own.", "run_times": ["relaxations with a learned potential, and not DFT, 5 runs (51 atoms): 1 to 16 s each on one shared H100.", "search for a cluster's structures on the learned potential PET-MAD-S v1.6.0 (51 atoms): 438 s on 8 vCPUs (AMD EPYC).", "search for a cluster's structures on the learned potential PET-OMat-S v1.0.0 (51 atoms): 172 s on 8 vCPUs (Intel Xeon).", "r²SCAN+rVV10 points of a first look at a cluster, in the DFT code, 9 runs (51 atoms): 10 to 16 s each on one H100.", "r²SCAN+rVV10 points of a first look at a cluster (first steps chosen on PET-MAD-S v1.6.0, corrected to them), in the DFT code, 4 runs (51 atoms): 19 to 42 s each on one H100.", "r²SCAN+rVV10 points of a first look at a cluster (first steps chosen on PET-OMat-S v1.0.0, corrected to them), in the DFT code, 6 runs (51 atoms): 16 to 23 s each on one H100.", "r²SCAN+rVV10 points that relax a cluster (first steps chosen on PET-MAD-S v1.6.0, corrected to them), in the DFT code, 2 runs (51 atoms): 15 to 30 s each on one H100.", "r²SCAN+rVV10 points that relax a cluster (first steps chosen on PET-OMat-S v1.0.0, corrected to them), in the DFT code, 2 runs (51 atoms): 15 s each on one H100.", "r²SCAN+rVV10 points that relax a cluster, in the DFT code, 2 runs (51 atoms): 8 to 13 s each on one H100.", "r²SCAN+rVV10 points that relax a cluster, with the search for lower states (first steps chosen on PET-MAD-S v1.6.0, corrected to them), in the DFT code, 2 runs (51 atoms): 43 to 63 s each on one H100.", "r²SCAN+rVV10 points that relax a cluster, with the search for lower states (first steps chosen on PET-OMat-S v1.0.0, corrected to them), in the DFT code (51 atoms): 25 s on one H100.", "PBEsol points that relax a cluster, with the search for lower states (first steps chosen on PET-MAD-S v1.6.0, corrected to them), in the DFT code (51 atoms): 39 s on one H100.", "rev-vdW-DF2 points that relax a cluster, with the search for lower states (first steps chosen on PET-MAD-S v1.6.0, corrected to them), in the DFT code (51 atoms): 34 s on one H100.", "HSE06+D3(BJ) single point of a cluster on its slab, with the search for lower states, in the DFT code, 2 runs (51 atoms): 38 to 47 s each on one H100.", "r²SCAN+rVV10 single points of a cluster lifted off its slab, with the search for lower states, in the DFT code, 2 runs (4 atoms): 10 to 11 s each on one H100.", "PBEsol points that relax a cluster, with the search for lower states (first steps chosen on PET-OMat-S v1.0.0, corrected to them), in the DFT code (51 atoms): 31 s on one H100.", "rev-vdW-DF2 points that relax a cluster, with the search for lower states (first steps chosen on PET-OMat-S v1.0.0, corrected to them), in the DFT code (51 atoms): 25 s on one H100."]}